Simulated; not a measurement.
{"material": "P-6m2 TaN(10-10) on Pnma YF₃(010)", "family": "metals on semiconductors and insulators", "design": {"substrate": "YF3", "film": "TaN P-6m2", "fit": 1}, "method": "One abrupt interface between two stoichiometric slabs in vacuum, at 0 K, with the film strained to the substrate. Each crystal was relaxed beforehand in r²SCAN+rVV10 in VASP. The learned potential PET-MAD ranked its faces and endings, and with D3 chose the arrangement, and but for a ferromagnet set the film's thinning and inner displacements and each slab's far face, which DFT holds as they are. r²SCAN+rVV10 in our DFT code (PAW, 480 eV, dipole correction) relaxed up to 6 Å on each side of the interface, and the same atoms of each slab alone, for up to three pairs of endings. The values are those of the pair with the highest work of separation less what its two cuts cost in the potential. Band edges are those of the unstrained bulk crystals in HSE06, plus any spin–orbit shift from r²SCAN in VASP, lined up by the atoms' potentials in each slab's middle, and followed to the interface along any field there.", "check_against_measurements": {"summary": "The barriers were compared with published measurements on 249 pairs, whatever face was measured and with a pair's two barriers related by its measured gap, and were 0.45 eV off for electrons and 0.53 for holes (root mean square), with the largest misses on wide gaps. Their differences between two substrates under one metal beat predicting none, though for electrons only narrowly without the gaps of over 5 eV, but those between two metals on one substrate didn't: they were 0.44 eV off against 0.38, though 70% of those measured at 0.2 eV or more had the right sign. The works were compared with those of 62 pairs, mostly from liquid drops on ceramics or glass and then raised by 28% (the median by which the solid metals' calculated surface energies exceed their liquids' measured surface tensions), and were 0.76 J/m² too high on average, most of all on nitrides, SiC and diamond, and their differences were worse than predicting none (1.04 against 0.54 J/m²). The dipole is unchecked. Where two metals' barriers were calculated to differ by 0.65 eV or more, the measured difference was typically a third of that, so a ranking of metals is the calculation's, and may not hold in real contacts. The 25 electron barriers that were calculated at 0.6 eV or less, with 1.5 eV or more for holes, were 0.5 eV too low on average. About a fifth of the library was added after this comparison: most of its magnets, ordered alloys and semimetals, every crystal of over 24 atoms, and those with Pr, Nd or a noble gas. Eleven electron barriers with those metals, seven of them Cr's, were then 0.77 eV off, or 0.43 without Cr on BN, which was 2.2 eV too low. Three more were stopped unfinished.", "properties": {"electron barrier": {"bar": "missed, with an error in a change of substrate of 0.63 eV, against a bar of 0.40 and 1.31 for predicting no change", "least_change_taken_as_resolved": "0.65 eV"}, "hole barrier": {"bar": "missed, with an error in a change of substrate of 0.80 eV, against a bar of 0.40 and 1.71 for predicting no change", "least_change_taken_as_resolved": "0.8 eV"}}, "failed": {"a barrier's change between two metals on one substrate": "an error of 0.44 eV, against a bar of 0.40 and 0.38 for predicting no change", "work of separation": "an error in a change of 1.04 J/m², against a bar of 0.45 and 0.54 for predicting no change"}}, "known_limit": "Against measurements of liquid metals on crystals with a gap, this method's works of separation did worse than predicting no change. They are those of ideal, clean faces, and can be many times the measured ones, above all on diamond, SiC and nitrides.", "warnings": ["Nothing tests whether the two crystals would react, or whether this interface could be grown. Other faces, endings or oxygen contents can give very different values."], "substrate": {"formula": "YF3", "space_group": "Pnma", "lattice_lengths_A": [6.37, 6.835, 4.34], "face": "(010)", "cells_in_the_ending": 1, "outer_planes_before_relaxing": "F₂, Y₂F₂ at 1.3 Å, F₂ at 2.6 Å", "hse06_gap_eV": 10.31, "spin_orbit_coupling_included": true, "bare_ionisation_energy_eV": 10.79, "bare_electron_affinity_eV": 0.48}, "film": {"formula": "TaN", "space_group": "P-6m2", "lattice_lengths_A": [2.931, 2.931, 2.881], "face": "(10-10)", "cells_in_the_ending": 1, "outer_planes_before_relaxing": "N, Ta at 0.8 Å, N at 2.5 Å", "bare_work_function_eV": 5.47}, "fit": "10 cells of TaN(10-10) on 3 of YF₃(010), with [1-216] along [100], in 82.9 Å² and 244 atoms; the film is strained by +0.0% and −1.8% in the plane and +0.5% along its normal", "values": {"electron_barrier_eV": 4.81, "hole_barrier_eV": 5.5, "work_of_separation_J_per_m2": 0.32, "shortest_distance_across_A": 2.61, "interface_dipole_eV": 0.18}, "standard_errors": {}, "definitions": {"electron_barrier_eV": "The substrate's conduction edge less the Fermi level.", "hole_barrier_eV": "The Fermi level less the substrate's valence edge.", "work_of_separation_J_per_m2": "The energy to part the interface into two relaxed slabs, with the film still strained.", "shortest_distance_across_A": "The shortest distance between an atom of the substrate and one of the film.", "interface_dipole_eV": "How far joining raises the film's levels against the substrate's, from where a common vacuum level puts them."}, "search": ["the learned potential PET-MAD, with D3's dispersion, relaxed 32 placings, and has a work of separation of 0.25 J/m² for this one", "YF₃ ends, before relaxing and in one cell of its face, in F₂, Y₂F₂ at 1.3 Å, F₂ at 2.6 Å", "TaN ends, before relaxing and in one cell of its face, in N, Ta at 0.8 Å, N at 2.5 Å"], "other_endings": [], "bonding": "shortest distance across 2.61 Å (N–F, the film's atom first); contacts within 1.17 times their covalent radii and 0.7 Å of both atoms' shortest: none", "structure": {"cell_A": [[0.0, 6.37, 0.0], [-13.019, 0.0, 0.0], [0.0, 0.0, 46.08]], "symbols": "F F Y Y F F F F F F Y Y F F F F F F Y Y F F F F F F Y Y F F F F F F Y Y F F F F F F Y Y F F F F F F Y Y F F F F F F Y Y F F F F F F Y Y F F F F F F Y Y F F F F F F Y Y F F F F F F Y Y F F F F F F Y Y F F F F F F Y Y F F F F F F Y Y F F F F F F Y Y F F F F F F Y Y F F F F F F Y Y F F F F Ta N Ta N Ta N Ta N Ta N Ta N Ta N Ta N Ta N Ta N Ta N Ta N Ta N Ta N Ta N Ta N Ta N Ta N Ta N Ta N Ta N Ta N Ta N Ta N Ta N Ta N Ta N Ta N Ta N Ta N Ta N Ta N Ta N Ta N Ta N Ta N Ta N Ta N Ta N Ta N Ta N Ta N Ta N Ta N Ta N Ta N Ta N Ta N Ta N Ta N", "substrate_atoms": 144, "positions_from_the_learned_potential_A": [[-5.91, 4.19, 6.61], [-4.94, 1.01, 6.61], [-4.68, 5.56, 7.88], [-6.17, 2.38, 7.88], [-8.23, 3.32, 7.84], [-6.95, 0.13, 7.84], [-4.89, 1.05, 9.2], [-5.96, 4.24, 9.2], [-8.16, 5.33, 10.03], [-7.03, 2.14, 10.03], [-8.41, 0.84, 11.32], [-6.79, 4.02, 11.32], [-4.71, 3.05, 11.33], [-6.14, 6.23, 11.33], [-7.02, 2.13, 12.61], [-8.17, 5.31, 12.61], [-6.0, 4.24, 13.48], [-4.85, 1.06, 13.48], [-4.61, 5.54, 14.75], [-6.24, 2.35, 14.75], [-8.31, 3.32, 14.75], [-6.88, 0.13, 14.75], [-4.85, 1.06, 16.03], [-6.0, 4.24, 16.03], [-8.17, 5.31, 16.89], [-7.02, 2.13, 16.89], [-8.41, 0.83, 18.17], [-6.78, 4.02, 18.17], [-4.71, 3.05, 18.17], [-6.14, 6.24, 18.17], [-7.02, 2.13, 19.45], [-8.17, 5.31, 19.45], [-6.0, 4.24, 20.31], [-4.85, 1.06, 20.31], [-4.62, 5.51, 21.57], [-6.25, 2.33, 21.58], [-8.32, 3.3, 21.62], [-6.88, 0.11, 21.59], [-4.89, 1.0, 22.9], [-5.99, 4.16, 22.93], [-8.11, 5.29, 23.7], [-7.02, 2.04, 23.78], [-8.37, 0.73, 25.04], [-6.89, 3.9, 25.06], [-4.82, 2.99, 25.21], [-6.12, 6.12, 25.2], [-7.22, 2.04, 26.4], [-8.36, 5.13, 26.16], [-1.57, 4.19, 6.61], [-0.6, 1.01, 6.61], [-0.34, 5.56, 7.88], [-1.83, 2.38, 7.88], [-3.89, 3.32, 7.84], [-2.61, 0.13, 7.84], [-0.55, 1.05, 9.2], [-1.62, 4.24, 9.2], [-3.82, 5.33, 10.03], [-2.69, 2.14, 10.03], [-4.07, 0.84, 11.32], [-2.45, 4.02, 11.32], [-0.37, 3.05, 11.33], [-1.8, 6.23, 11.33], [-2.68, 2.13, 12.61], [-3.83, 5.31, 12.61], [-1.66, 4.24, 13.48], [-0.51, 1.06, 13.48], [-0.27, 5.54, 14.75], [-1.9, 2.35, 14.75], [-3.97, 3.32, 14.75], [-2.54, 0.13, 14.75], [-0.51, 1.06, 16.03], [-1.66, 4.24, 16.03], [-3.83, 5.31, 16.89], [-2.68, 2.13, 16.89], [-4.07, 0.83, 18.17], [-2.44, 4.02, 18.17], [-0.37, 3.05, 18.17], [-1.8, 6.24, 18.17], [-2.68, 2.13, 19.45], [-3.83, 5.31, 19.45], [-1.66, 4.24, 20.31], [-0.51, 1.06, 20.31], [-0.26, 5.55, 21.6], [-1.9, 2.35, 21.56], [-3.98, 3.31, 21.57], [-2.54, 0.13, 21.61], [-0.5, 1.1, 22.9], [-1.63, 4.23, 22.87], [-3.82, 5.27, 23.69], [-2.79, 2.17, 23.64], [-4.02, 0.79, 24.98], [-2.46, 4.0, 24.96], [-0.39, 3.16, 25.05], [-1.7, 6.22, 24.94], [-2.57, 2.08, 26.07], [-3.66, 5.38, 26.18], [-10.25, 4.19, 6.61], [-9.28, 1.01, 6.61], [-9.02, 5.56, 7.88], [-10.51, 2.38, 7.88], [-12.57, 3.32, 7.84], [-11.29, 0.13, 7.84], [-9.23, 1.05, 9.2], [-10.3, 4.24, 9.2], [-12.5, 5.33, 10.03], [-11.37, 2.14, 10.03], [-12.75, 0.84, 11.32], [-11.13, 4.02, 11.32], [-9.05, 3.05, 11.33], [-10.48, 6.23, 11.33], [-11.36, 2.13, 12.61], [-12.51, 5.31, 12.61], [-10.34, 4.24, 13.48], [-9.19, 1.06, 13.48], [-8.95, 5.54, 14.75], [-10.58, 2.35, 14.75], [-12.65, 3.32, 14.75], [-11.22, 0.13, 14.75], [-9.19, 1.06, 16.03], [-10.34, 4.24, 16.03], [-12.51, 5.31, 16.89], [-11.36, 2.13, 16.89], [-12.75, 0.83, 18.17], [-11.12, 4.02, 18.17], [-9.05, 3.05, 18.17], [-10.48, 6.24, 18.17], [-11.36, 2.13, 19.45], [-12.51, 5.31, 19.45], [-10.34, 4.24, 20.31], [-9.19, 1.06, 20.31], [-8.95, 5.53, 21.57], [-10.58, 2.35, 21.6], [-12.63, 3.34, 21.59], [-11.22, 0.15, 21.59], [-9.21, 1.01, 22.9], [-10.33, 4.27, 22.9], [-12.45, 5.4, 23.77], [-11.39, 2.19, 23.77], [-12.72, 0.91, 25.07], [-11.12, 4.11, 25.06], [-9.11, 2.96, 24.99], [-10.48, 6.37, 25.15], [-11.44, 2.4, 26.35], [-12.48, 5.48, 26.39], [-8.71, 4.3, 39.47], [-10.66, 4.94, 38.61], [-10.02, 3.67, 36.93], [-11.97, 4.3, 36.07], [-8.72, 4.3, 34.38], [-10.67, 4.94, 33.53], [-10.02, 3.67, 31.82], [-11.96, 4.3, 30.97], [-11.33, 3.02, 29.18], [-10.65, 4.93, 28.58], [-2.2, 4.3, 39.47], [-4.16, 4.94, 38.61], [-3.51, 3.67, 36.93], [-5.46, 4.3, 36.07], [-2.21, 4.3, 34.38], [-4.16, 4.94, 33.53], [-3.51, 3.67, 31.85], [-5.47, 4.3, 31.02], [-4.8, 3.04, 29.26], [-4.16, 4.93, 28.69], [-12.62, 5.58, 39.47], [-1.55, 6.22, 38.61], [-0.9, 4.94, 36.93], [-2.86, 5.58, 36.07], [-12.62, 5.58, 34.38], [-1.55, 6.22, 33.53], [-0.9, 4.94, 31.83], [-2.85, 5.58, 31.02], [-2.21, 4.3, 29.27], [-1.57, 6.21, 28.62], [-10.01, 0.48, 39.47], [-11.97, 1.12, 38.61], [-11.32, 6.21, 36.93], [-0.25, 0.48, 36.07], [-10.02, 0.48, 34.38], [-11.97, 1.12, 33.53], [-11.32, 6.21, 31.82], [-0.25, 0.48, 30.99], [-12.63, 5.57, 29.15], [-11.98, 1.1, 28.63], [-6.11, 5.58, 39.47], [-8.06, 6.22, 38.61], [-7.41, 4.94, 36.93], [-9.37, 5.58, 36.07], [-6.11, 5.58, 34.38], [-8.06, 6.22, 33.53], [-7.42, 4.94, 31.83], [-9.37, 5.58, 30.99], [-8.71, 4.31, 29.21], [-8.06, 6.24, 28.63], [-3.5, 0.48, 39.47], [-5.46, 1.12, 38.61], [-4.81, 6.21, 36.93], [-6.76, 0.48, 36.07], [-3.51, 0.48, 34.38], [-5.46, 1.12, 33.53], [-4.81, 6.22, 31.84], [-6.76, 0.49, 30.99], [-6.1, 5.59, 29.25], [-5.43, 1.12, 28.61], [-0.9, 1.76, 39.47], [-2.85, 2.39, 38.61], [-2.21, 1.12, 36.93], [-4.16, 1.76, 36.07], [-0.91, 1.76, 34.38], [-2.86, 2.39, 33.53], [-2.2, 1.12, 31.84], [-4.16, 1.76, 31.02], [-3.51, 0.48, 29.25], [-2.87, 2.4, 28.68], [-11.32, 3.03, 39.47], [-0.25, 3.67, 38.61], [-12.62, 2.39, 36.93], [-1.56, 3.03, 36.07], [-11.32, 3.03, 34.38], [-0.25, 3.67, 33.53], [-12.61, 2.39, 31.82], [-1.55, 3.03, 31.02], [-0.91, 1.75, 29.25], [-0.28, 3.64, 28.61], [-7.41, 1.76, 39.47], [-9.36, 2.39, 38.61], [-8.71, 1.12, 36.93], [-10.67, 1.76, 36.07], [-7.41, 1.76, 34.38], [-9.36, 2.39, 33.53], [-8.71, 1.12, 31.82], [-10.67, 1.76, 30.98], [-10.02, 0.48, 29.24], [-9.37, 2.39, 28.6], [-4.81, 3.03, 39.47], [-6.76, 3.67, 38.61], [-6.11, 2.39, 36.93], [-8.07, 3.03, 36.07], [-4.81, 3.03, 34.38], [-6.76, 3.67, 33.53], [-6.12, 2.39, 31.83], [-8.06, 3.03, 30.98], [-7.41, 1.77, 29.16], [-6.74, 3.7, 28.6]], "relaxed_positions_A": [[-5.91, 4.19, 6.61], [-4.94, 1.01, 6.61], [-4.68, 5.56, 7.88], [-6.17, 2.38, 7.88], [-8.23, 3.32, 7.84], [-6.95, 0.13, 7.84], [-4.89, 1.05, 9.2], [-5.96, 4.24, 9.2], [-8.16, 5.33, 10.03], [-7.03, 2.14, 10.03], [-8.41, 0.84, 11.32], [-6.79, 4.02, 11.32], [-4.71, 3.05, 11.33], [-6.14, 6.23, 11.33], [-7.02, 2.13, 12.61], [-8.17, 5.31, 12.61], [-6.0, 4.24, 13.48], [-4.85, 1.06, 13.48], [-4.61, 5.54, 14.75], [-6.24, 2.35, 14.75], [-8.31, 3.32, 14.75], [-6.88, 0.13, 14.75], [-4.85, 1.06, 16.03], [-6.0, 4.24, 16.03], [-8.17, 5.31, 16.89], [-7.02, 2.13, 16.89], [-8.41, 0.83, 18.17], [-6.78, 4.02, 18.17], [-4.71, 3.05, 18.17], [-6.14, 6.24, 18.17], [-7.02, 2.13, 19.45], [-8.17, 5.31, 19.45], [-6.0, 4.24, 20.31], [-4.85, 1.06, 20.31], [-4.63, 5.52, 21.58], [-6.24, 2.34, 21.59], [-8.31, 3.31, 21.6], [-6.88, 0.12, 21.57], [-4.89, 1.01, 22.89], [-5.98, 4.17, 22.92], [-8.1, 5.29, 23.68], [-7.03, 2.05, 23.75], [-8.36, 0.73, 25.02], [-6.89, 3.9, 25.06], [-4.81, 2.98, 25.2], [-6.1, 6.13, 25.18], [-7.2, 2.04, 26.36], [-8.33, 5.15, 26.16], [-1.57, 4.19, 6.61], [-0.6, 1.01, 6.61], [-0.34, 5.56, 7.88], [-1.83, 2.38, 7.88], [-3.89, 3.32, 7.84], [-2.61, 0.13, 7.84], [-0.55, 1.05, 9.2], [-1.62, 4.24, 9.2], [-3.82, 5.33, 10.03], [-2.69, 2.14, 10.03], [-4.07, 0.84, 11.32], [-2.45, 4.02, 11.32], [-0.37, 3.05, 11.33], [-1.8, 6.23, 11.33], [-2.68, 2.13, 12.61], [-3.83, 5.31, 12.61], [-1.66, 4.24, 13.48], [-0.51, 1.06, 13.48], [-0.27, 5.54, 14.75], [-1.9, 2.35, 14.75], [-3.97, 3.32, 14.75], [-2.54, 0.13, 14.75], [-0.51, 1.06, 16.03], [-1.66, 4.24, 16.03], [-3.83, 5.31, 16.89], [-2.68, 2.13, 16.89], [-4.07, 0.83, 18.17], [-2.44, 4.02, 18.17], [-0.37, 3.05, 18.17], [-1.8, 6.24, 18.17], [-2.68, 2.13, 19.45], [-3.83, 5.31, 19.45], [-1.66, 4.24, 20.31], [-0.51, 1.06, 20.31], [-0.27, 5.56, 21.6], [-1.89, 2.36, 21.56], [-3.98, 3.32, 21.55], [-2.54, 0.14, 21.59], [-0.51, 1.1, 22.88], [-1.62, 4.24, 22.86], [-3.81, 5.28, 23.67], [-2.79, 2.17, 23.62], [-4.0, 0.79, 24.97], [-2.46, 3.99, 24.95], [-0.39, 3.15, 25.02], [-1.7, 6.22, 24.93], [-2.57, 2.07, 26.07], [-3.66, 5.37, 26.18], [-10.25, 4.19, 6.61], [-9.28, 1.01, 6.61], [-9.02, 5.56, 7.88], [-10.51, 2.38, 7.88], [-12.57, 3.32, 7.84], [-11.29, 0.13, 7.84], [-9.23, 1.05, 9.2], [-10.3, 4.24, 9.2], [-12.5, 5.33, 10.03], [-11.37, 2.14, 10.03], [-12.75, 0.84, 11.32], [-11.13, 4.02, 11.32], [-9.05, 3.05, 11.33], [-10.48, 6.23, 11.33], [-11.36, 2.13, 12.61], [-12.51, 5.31, 12.61], [-10.34, 4.24, 13.48], [-9.19, 1.06, 13.48], [-8.95, 5.54, 14.75], [-10.58, 2.35, 14.75], [-12.65, 3.32, 14.75], [-11.22, 0.13, 14.75], [-9.19, 1.06, 16.03], [-10.34, 4.24, 16.03], [-12.51, 5.31, 16.89], [-11.36, 2.13, 16.89], [-12.75, 0.83, 18.17], [-11.12, 4.02, 18.17], [-9.05, 3.05, 18.17], [-10.48, 6.24, 18.17], [-11.36, 2.13, 19.45], [-12.51, 5.31, 19.45], [-10.34, 4.24, 20.31], [-9.19, 1.06, 20.31], [-8.96, 5.54, 21.58], [-10.57, 2.36, 21.61], [-12.63, 3.35, 21.58], [-11.23, 0.16, 21.58], [-9.21, 1.02, 22.89], [-10.33, 4.27, 22.89], [-12.44, 5.39, 23.74], [-11.39, 2.18, 23.74], [-12.71, 0.9, 25.05], [-11.14, 4.09, 25.05], [-9.12, 2.96, 24.98], [-10.46, 6.35, 25.12], [-11.44, 2.36, 26.32], [-12.48, 5.46, 26.34], [-8.71, 4.31, 39.47], [-10.66, 4.94, 38.62], [-10.02, 3.67, 36.93], [-11.97, 4.3, 36.08], [-8.72, 4.3, 34.39], [-10.67, 4.94, 33.54], [-10.02, 3.67, 31.82], [-11.97, 4.3, 30.97], [-11.32, 3.02, 29.2], [-10.65, 4.93, 28.59], [-2.2, 4.31, 39.47], [-4.16, 4.94, 38.62], [-3.51, 3.67, 36.93], [-5.46, 4.3, 36.08], [-2.21, 4.3, 34.39], [-4.16, 4.94, 33.54], [-3.51, 3.67, 31.85], [-5.47, 4.3, 31.0], [-4.81, 3.03, 29.25], [-4.16, 4.93, 28.7], [-12.62, 5.58, 39.47], [-1.55, 6.22, 38.62], [-0.9, 4.94, 36.93], [-2.86, 5.58, 36.08], [-12.62, 5.58, 34.39], [-1.55, 6.22, 33.54], [-0.9, 4.94, 31.83], [-2.85, 5.58, 31.01], [-2.21, 4.31, 29.26], [-1.57, 6.22, 28.62], [-10.01, 0.48, 39.47], [-11.97, 1.12, 38.62], [-11.32, 6.21, 36.93], [-0.25, 0.48, 36.08], [-10.02, 0.48, 34.39], [-11.97, 1.12, 33.54], [-11.32, 6.21, 31.82], [-0.25, 0.48, 30.99], [-12.62, 5.57, 29.18], [-11.98, 1.1, 28.64], [-6.11, 5.58, 39.47], [-8.06, 6.22, 38.62], [-7.41, 4.94, 36.93], [-9.37, 5.58, 36.08], [-6.11, 5.58, 34.39], [-8.06, 6.22, 33.54], [-7.42, 4.94, 31.83], [-9.37, 5.58, 30.98], [-8.71, 4.31, 29.21], [-8.06, 6.24, 28.64], [-3.5, 0.48, 39.47], [-5.46, 1.12, 38.62], [-4.81, 6.21, 36.93], [-6.76, 0.48, 36.08], [-3.51, 0.48, 34.39], [-5.46, 1.12, 33.54], [-4.81, 6.22, 31.84], [-6.76, 0.49, 30.98], [-6.11, 5.58, 29.25], [-5.43, 1.11, 28.6], [-0.9, 1.76, 39.47], [-2.85, 2.39, 38.62], [-2.2, 1.12, 36.93], [-4.16, 1.76, 36.08], [-0.9, 1.76, 34.39], [-2.86, 2.39, 33.54], [-2.2, 1.12, 31.84], [-4.16, 1.76, 31.0], [-3.5, 0.48, 29.25], [-2.87, 2.41, 28.69], [-11.32, 3.03, 39.47], [-0.25, 3.67, 38.62], [-12.62, 2.39, 36.93], [-1.56, 3.03, 36.08], [-11.32, 3.03, 34.39], [-0.25, 3.67, 33.54], [-12.62, 2.39, 31.83], [-1.55, 3.03, 31.01], [-0.91, 1.76, 29.25], [-0.28, 3.65, 28.61], [-7.41, 1.76, 39.47], [-9.36, 2.39, 38.62], [-8.71, 1.12, 36.93], [-10.67, 1.76, 36.08], [-7.41, 1.76, 34.39], [-9.36, 2.39, 33.54], [-8.71, 1.12, 31.82], [-10.67, 1.76, 30.98], [-10.02, 0.48, 29.23], [-9.36, 2.39, 28.61], [-4.81, 3.03, 39.47], [-6.76, 3.67, 38.62], [-6.11, 2.39, 36.93], [-8.07, 3.03, 36.08], [-4.81, 3.03, 34.39], [-6.76, 3.67, 33.54], [-6.12, 2.39, 31.83], [-8.06, 3.03, 30.97], [-7.41, 1.76, 29.18], [-6.74, 3.7, 28.59]], "largest_force_eV_per_A": 0.016}, "run_times": ["structure search with the learned potential PET-MAD and D3 (244 atoms): 459 s on 16 vCPUs (AMD EPYC).", "r²SCAN+rVV10 potentials and edges of a bulk crystal in our DFT code (16 atoms): 5 s on 16 vCPUs (AMD EPYC).", "HSE06 band edges of a bulk crystal in our DFT code (16 atoms): 9 s on 16 vCPUs (Intel Xeon).", "r²SCAN+rVV10 relaxation of a slab in our DFT code, 3 runs (100 to 244 atoms): 91 to 1,214 s each on 16 vCPUs (AMD EPYC, Intel Xeon).", "r²SCAN+rVV10 single point of a slab in our DFT code (244 atoms): 676 s on 60 vCPUs (AMD EPYC).", "r²SCAN+rVV10 single point of a slab in our DFT code, 2 runs (100 to 144 atoms): 99 to 157 s each on 16 vCPUs (AMD EPYC, Intel Xeon)."]}